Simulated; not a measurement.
{"reaction": "GeCl2F2 + HF → GeClF3 + HCl", "what": "Protolysis in the gas: the F of HF takes the place of Cl on Ge, and that leaves with its H.", "about": "One reaction of two uncharged molecules in the gas. The first is a precursor for atomic layer or chemical vapour deposition, a fragment of one or the product of its earlier exchanges, and the other a co-reactant, etchant, by-product or radical that it may meet. Such reactions run where doses overlap, and are only analogues of those on a surface. The reaction was listed by rule, so the same pair may react faster in another way, and its molecules may never have been made. Each is taken as a monomer, though some, such as BH3 and many of Al's, dimerise. Formulas show which atoms are joined, and no multiple bonds.", "method": {"program": "PySCF 2.15.1, in Gaussian basis sets with density fitting. Elements beyond Kr have scalar-relativistic core potentials, and lighter ones no relativity.", "search": "The learned potential OrbMol-v2 searched each molecule's shapes, conformers and spins. It sought the path from random guesses with the bonds half made, and by drawing the free molecules together, and followed each saddle down on both sides. Isomers of one complex are taken to interconvert freely.", "structures": "The lowest few forms of each molecule and the lowest path's saddles were relaxed in ωB97X-D3(BJ), in def2-TZVP with def2-SVP on C and H. So were that path's intermediates, and the reactants' complex and the deepest one where the potential binds them by over 34 kJ/mol, in one whole spin. That functional also gave the harmonic vibrations (by finite differences), the dipoles, the Mayer bond orders and the Hirshfeld charges, whose free atoms are spherical, spin-restricted Hartree–Fock ones.", "energies": "Single points on those structures in def2-TZVPD, with no counterpoise correction. ωB97M-V is the main method, and each molecule has the spin that is lowest in it. Open shells are unrestricted, and so is a singlet saddle, pair's complex or molecule with a partly filled d shell, where ωB97X-D3(BJ) finds that lower. Those states were tested for stability only in that functional, from which the others start. The d⁰ molecules of Cr, Ru and Os were tested too, unless a doubt says otherwise, but are taken as open shells only where all four functionals prefer that by 8 kJ/mol or more, since exact exchange favours it. Other singlet molecules are restricted and untested. r²SCAN has no exact exchange, and usually puts barriers too low. Spin–orbit coupling is left out, but for the levels of free O, OH and halogen atoms, which are from separate first-order PBE0 runs in our DFT code.", "CCSD(T)": "On restricted Hartree–Fock orbitals with a frozen core, in def2-TZVPP, plus MP2's change on going to def2-QZVPP. It isn't extrapolated to a complete basis. Transition metals' outer s and p shells, and the d shells of Ga to Br and In to I, are correlated in these valence bases with no counterpoise correction, which overbinds their saddles and complexes (by up to 26 kJ/mol, or 39%, in a few tests in MP2).", "thermal_terms": "Ideal gases at 1 bar, of rigid rotors with unscaled harmonic vibrations, each in one conformer. The entropy of modes under about 100 cm⁻¹ is damped by Grimme's formula. All the methods share these terms.", "rates": "Transition-state theory from the free reactants over each saddle, with Eckart's tunnelling. That is in series with their meeting, as hard spheres 5 Å across, and with the products' parting, by detailed balance with such a meeting (or for a single product, with its falling apart at kT/h). They're forward rates, in the limit of high pressure, with any complex in a steady state. An error of 10 kJ/mol changes one eightfold at 300 °C. The shared entropies' error can be tenfold too, and isn't in the spread."}, "known_errors": ["Against measurements on small molecules, ωB97M-V missed three of our five marks. Its reaction enthalpies are off by 7 kJ/mol on average (8%) in 27 cases with no transition metal, which passed, and by 20 (24%) in 14 with one, which missed. Its 16 rates of abstraction are off threefold on average, which passed. Its 12 other rates are off twentyfold, and their changes between like cases by 106%, which missed. The worst are its only two of transition metals: Ti(NMe2)4 with NH3 is ten million times too slow, for no known reason, and Fe(CO)4 with H2, which changes spin, 20,000 times too fast. Its 20 activation energies are off by 7 kJ/mol (42%), which missed. In that order CCSD(T), which lacks that Ti case, is off by 6%, 16%, elevenfold, eightfold and 21%. Four more cases have no calculated rate. Nearly all the rates are of silanes and germanes, and none is of Mo, W, Ru, Rh or Ir, nor of an exchange between centres, a silylation, an addition to an oxo or a transfer of O.", "In 47 random cases with a rate, most of them small, a separate search from other random starts gave one over ten times higher in 1 (2%), by 300,000 times, and over ten times lower in 2.", "DFT refines only the potential's lowest saddle for a stage, unless that fails. "], "molecules": {"GeCl2F2": {"spin": "singlet", "reacting_bonds": ["Ge–Cl 2.09 Å, order 1.15"], "charges_e": ["Ge +0.58"], "dipole_D": 1.2, "symmetry_number": 2}, "HF": {"spin": "singlet", "reacting_bonds": ["H–F 0.93 Å, order 0.97"], "dipole_D": 1.9, "symmetry_number": 1}, "GeClF3": {"spin": "singlet", "reacting_bonds": ["Ge–F 1.70 Å, order 1.05"], "charges_e": ["Ge +0.67"], "dipole_D": 1.2, "symmetry_number": 3}, "HCl": {"spin": "singlet", "reacting_bonds": ["H–Cl 1.28 Å, order 0.99"], "dipole_D": 1.26, "symmetry_number": 1}}, "reaction_enthalpy_at_298_K_kJ_mol": {"ωB97M-V": 4.7, "PW6B95-D3(BJ)": 6.6, "PBE0-D3(BJ)": 10.4, "r²SCAN-D4": 2.3, "CCSD(T)": 4.1, "range": "8.1 kJ/mol, of values near zero", "signs": "agree"}, "of_which_zero_point_kJ_mol": -3.9, "reaction_entropy_at_298_K_J_mol_K": -1.4, "ωB97M-V_reaction_free_energy_at_1_bar_kJ_mol": {"100 °C": 5.2, "200 °C": 5.4, "300 °C": 5.5, "400 °C": 5.7}, "paths": [{"whole_spin": "singlet", "tries": 192, "path": "The lowest found. A lower one may exist.", "stages": [{"saddle_between": "the reactants' complex and the products' complex, by descents in DFT", "imaginary_mode_cm-1": "533i", "enthalpy_over_the_free_reactants_at_298_K_kJ_mol": {"ωB97M-V": 91.5, "PW6B95-D3(BJ)": 93.3, "PBE0-D3(BJ)": 87.7, "r²SCAN-D4": 72.6, "CCSD(T)": 105.8, "range": "33.2 kJ/mol, 37% of their mean size", "signs": "agree"}, "of_which_zero_point_kJ_mol": -2.2, "entropy_at_298_K_J_mol_K": -138.2, "parting": ["Ge–Cl 2.41 Å, order 0.62", "H–F 1.14 Å, order 0.47"], "forming": ["Ge–F 1.92 Å, order 0.56", "H–Cl 1.56 Å, order 0.49"], "charge_on_the_first_reactants_atoms_e": -0.04, "structure_Å": "F 0.00 0.00 0.00; Ge 1.54 0.75 -0.02; F 1.06 2.29 0.58; Cl 2.44 1.20 -1.86; Cl 2.50 -1.46 0.15; F 2.78 0.70 1.44; H 2.99 -0.39 1.18"}]}], "rates": {"°C": [100, 200, 300, 400], "log10_rate_constant_cm3_per_molecule_and_s": {"ωB97M-V": [-26.4, -23.6, -21.7, -20.4], "PW6B95-D3(BJ)": [-26.7, -23.8, -21.9, -20.6], "PBE0-D3(BJ)": [-25.9, -23.2, -21.4, -20.1], "r²SCAN-D4": [-23.7, -21.5, -20.0, -18.9], "CCSD(T)": [-28.4, -25.2, -23.0, -21.5], "range": [4.7, 3.7, 3.0, 2.6]}, "ωB97M-V_log10_chance_per_collision": [-17.1, -14.4, -12.5, -11.3], "ωB97M-V_limited_at_300_°C_by": "a saddle", "ωB97M-V_tunnelling_factor_at_the_highest_saddle": [1.2, 1.1, 1.1, 1.1]}, "run_times": ["search over shapes, conformers and spins, with the learned potential OrbMol-v2, 4 runs (2 to 5 atoms): 10 to 18 s each on 4 vCPUs (AMD EPYC).", "ωB97X-D3(BJ) relaxations and vibrations, and single points in four functionals, in PySCF, 2 runs (5 atoms): 166 to 202 s each on 8 vCPUs (AMD EPYC, Intel Xeon).", "ωB97X-D3(BJ) relaxations and vibrations, and single points in four functionals, in PySCF, 2 runs (2 atoms): 8 to 10 s each on 4 vCPUs (AMD EPYC).", "search for a reaction's path, with the learned potential OrbMol-v2, 2 runs (7 atoms): 132 to 229 s each on 16 vCPUs (AMD EPYC).", "ωB97X-D3(BJ) saddle search and vibrations, and single points in four functionals, in PySCF (7 atoms): 572 s on 8 vCPUs (AMD EPYC).", "CCSD(T) in a triple-zeta basis, and MP2 in that and a quadruple-zeta one, in PySCF (7 atoms): 401 s on 16 vCPUs (AMD EPYC).", "CCSD(T) in a triple-zeta basis, and MP2 in that and a quadruple-zeta one, in PySCF, 2 runs (5 atoms): 171 to 238 s each on 8 vCPUs (AMD EPYC).", "CCSD(T) in a triple-zeta basis, and MP2 in that and a quadruple-zeta one, in PySCF, 2 runs (2 atoms): 4 s each on 4 vCPUs (AMD EPYC)."]}